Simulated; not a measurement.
{"formula": "Zr5P2S4", "space_group": "R-3m", "property": "Bader charges", "method": {"name": "r²SCAN+rVV10, with Bader's analysis of the density", "program": "our DFT code", "known_error": "In our tests on over 100 crystals, our DFT code's and VASP's mean charges of an element differed by 0.01 e in the median, and by about 0.3 e at most, in perchlorates, where our DFT code's match a calculation with all the electrons."}, "notes": ["Sites are numbered by element in the order of the structure's list, and are given only where an element's atoms differ by 0.05 e or more.", "A Bader charge is not an oxidation state: in a salt it's usually smaller, and in an alloy it also counts how the atoms share the space.", "Our own script averages the atoms' charges, and gives any maximum of the density on a bond between two like atoms of a non-metal or metalloid to those atoms.", "Electrons between the atoms, as in an electride, count as an atom's unless the density has a maximum there."], "structure": {"cell": {"a": 3.619, "c": 56.271}, "sites": [["Zr", "3a", 0, 0, 0], ["Zr", "6c", 0, 0, 0.0608], ["Zr", "6c", 0, 0, 0.4479], ["P", "6c", 0, 0, 0.2466], ["S", "6c", 0, 0, 0.1407], ["S", "6c", 0, 0, 0.3625]], "relaxed_in": "r²SCAN+rVV10", "starting_structure": "a guess, made by putting other elements into another crystal's structure, and relaxing or resizing it with learned potentials"}, "values": {"mean_charges_e": {"Zr": 1.77, "P": -1.83, "S": -1.29}, "charges_of_unlike_sites_e": {"Zr1": 1.64, "Zr2": 1.66, "Zr3": 1.94, "S1": -1.06, "S2": -1.52}, "mean_basin_volumes_Å3": {"Zr": 13.5, "P": 22.4, "S": 25.1}}, "ground_state": {"method": "r²SCAN+rVV10", "program": "our DFT code", "energy_above_hull_meV_per_atom": 84, "magnetic_order": "none"}, "run_times": {"this_property": ["Our DFT code, r²SCAN+rVV10 single point with Bader charges (11 atoms, 484 k-points): 22 s on 16 vCPUs (Intel Xeon)."]}}